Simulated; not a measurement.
{"formula": "SrSb2O4", "space_group": "C2/m", "property": "infrared spectrum", "method": {"name": "r²SCAN+rVV10, from the harmonic vibrations at Γ and the Born charges, with the response to a field in r²SCAN", "program": "dft", "known_error": "In our tests of r²SCAN on 200 measured infrared and Raman lines of 41 crystals, half of the frequencies were within 1.6% and nine in ten within 7%, soft ones worst, but no intensity was compared with a measurement."}, "notes": ["By symmetry, the optical modes are 14Ag + 7Bg, seen in Raman spectra alone; and 6Au + 12Bu, seen in infrared spectra alone.", "Only a few kinds of bond are examined in naming a mode's motion, so it may also stretch others.", "The lines are at their harmonic, transverse frequencies. Stability away from Γ wasn't calculated. Intensities are areas, averaged over directions and for a mole of the formula as it's written. A relative one has the largest as 100, and is null where symmetry forbids the line. Brackets give the direction of the field that is absorbed. Only the main shares of the kinetic energy are given.", "The values leave out spin–orbit coupling.", "The remaining notes are on the crystal's structure and ground state.", "The gap in r²SCAN+rVV10 is typically 20 to 30% too narrow, by our tests."], "caution": "The crystal's structure or ground state is in some doubt; see the notes after the results.", "structure": {"cell": {"a": 19.33, "b": 4.161, "c": 6.302, "beta": 97.08}, "sites": [["Sr", "4i", 0.2437, 0, 0.2526], ["Sb", "4i", 0.0947, 0, 0.8582], ["Sb", "4i", 0.413, 0, 0.7183], ["O", "4i", 0.0986, 0, 0.1835], ["O", "4i", 0.1937, 0, 0.8608], ["O", "4i", 0.3163, 0, 0.605], ["O", "4i", 0.4044, 0, 0.0376]], "relaxed_in": "r²SCAN+rVV10", "starting_structure": "a guess, made by putting other elements into another crystal's structure, and relaxing or resizing it with learned potentials"}, "values": {"infrared_active_lines": 18, "strongest_line_cm-1": 200, "its_intensity_km_per_mol": 2842, "total_intensity_km_per_mol": 5247, "highest_polar_longitudinal_frequency_cm-1": 752, "lines": [{"frequency_cm-1": 38, "symmetry": "Ag", "relative_intensity": null, "raman_active": true, "kinetic_energy": "Sb 83%"}, {"frequency_cm-1": 61, "symmetry": "Bg", "relative_intensity": null, "raman_active": true, "kinetic_energy": "Sb 90%"}, {"frequency_cm-1": 74, "symmetry": "Bu (⊥ b)", "relative_intensity": 0, "raman_active": false, "kinetic_energy": "Sb 43%, Sr 40%, O 17%"}, {"frequency_cm-1": 87, "symmetry": "Ag", "relative_intensity": null, "raman_active": true, "kinetic_energy": "Sb 54%, Sr 31%, O 15%"}, {"frequency_cm-1": 94, "symmetry": "Bg", "relative_intensity": null, "raman_active": true, "kinetic_energy": "Sb 81%, Sr 16%"}, {"frequency_cm-1": 97, "symmetry": "Ag", "relative_intensity": null, "raman_active": true, "kinetic_energy": "Sb 69%, O 27%"}, {"frequency_cm-1": 104, "symmetry": "Au (∥ b)", "relative_intensity": 0, "raman_active": false, "kinetic_energy": "Sr 51%, Sb 47%"}, {"frequency_cm-1": 106, "symmetry": "Au (∥ b)", "relative_intensity": 0, "raman_active": false, "kinetic_energy": "Sb 80%, Sr 18%"}, {"frequency_cm-1": 128, "symmetry": "Ag", "relative_intensity": null, "raman_active": true, "kinetic_energy": "Sr 60%, Sb 31%"}, {"frequency_cm-1": 131, "symmetry": "Bu (⊥ b)", "relative_intensity": 0, "raman_active": false, "kinetic_energy": "Sb 61%, Sr 29%"}, {"frequency_cm-1": 137, "symmetry": "Bg", "relative_intensity": null, "raman_active": true, "kinetic_energy": "Sr 81%, Sb 18%"}, {"frequency_cm-1": 158, "symmetry": "Bu (⊥ b)", "relative_intensity": 3, "raman_active": false, "kinetic_energy": "O 46%, Sr 41%"}, {"frequency_cm-1": 179, "symmetry": "Ag", "relative_intensity": null, "raman_active": true, "kinetic_energy": "Sr 60%, O 35%"}, {"frequency_cm-1": 190, "symmetry": "Ag", "relative_intensity": null, "raman_active": true, "kinetic_energy": "Sb 69%, O 24%"}, {"frequency_cm-1": 198, "symmetry": "Bu (⊥ b)", "relative_intensity": 0, "raman_active": false, "kinetic_energy": "Sb 72%, Sr 19%"}, {"frequency_cm-1": 200, "symmetry": "Au (∥ b)", "relative_intensity": 100, "raman_active": false, "kinetic_energy": "O 86%", "motion": "stretches Sb–O"}, {"frequency_cm-1": 202, "symmetry": "Bg", "relative_intensity": null, "raman_active": true, "kinetic_energy": "O 90%", "motion": "stretches Sb–O"}, {"frequency_cm-1": 215, "symmetry": "Bu (⊥ b)", "relative_intensity": 0, "raman_active": false, "kinetic_energy": "O 73%, Sb 22%"}, {"frequency_cm-1": 221, "symmetry": "Ag", "relative_intensity": null, "raman_active": true, "kinetic_energy": "O 39%, Sr 31%, Sb 29%"}, {"frequency_cm-1": 231, "symmetry": "Ag", "relative_intensity": null, "raman_active": true, "kinetic_energy": "O 91%"}, {"frequency_cm-1": 257, "symmetry": "Bu (⊥ b)", "relative_intensity": 2, "raman_active": false, "kinetic_energy": "O 79%"}, {"frequency_cm-1": 277, "symmetry": "Bu (⊥ b)", "relative_intensity": 8, "raman_active": false, "kinetic_energy": "O 78%"}, {"frequency_cm-1": 291, "symmetry": "Ag", "relative_intensity": null, "raman_active": true, "kinetic_energy": "O 91%"}, {"frequency_cm-1": 299, "symmetry": "Au (∥ b)", "relative_intensity": 0, "raman_active": false, "kinetic_energy": "O 95%"}, {"frequency_cm-1": 304, "symmetry": "Bg", "relative_intensity": null, "raman_active": true, "kinetic_energy": "O 96%"}, {"frequency_cm-1": 308, "symmetry": "Au (∥ b)", "relative_intensity": 1, "raman_active": false, "kinetic_energy": "O 98%"}, {"frequency_cm-1": 316, "symmetry": "Bg", "relative_intensity": null, "raman_active": true, "kinetic_energy": "O 99%"}, {"frequency_cm-1": 377, "symmetry": "Ag", "relative_intensity": null, "raman_active": true, "kinetic_energy": "O 86%"}, {"frequency_cm-1": 386, "symmetry": "Bu (⊥ b)", "relative_intensity": 5, "raman_active": false, "kinetic_energy": "O 86%"}, {"frequency_cm-1": 520, "symmetry": "Ag", "relative_intensity": null, "raman_active": true, "kinetic_energy": "O 88%", "motion": "stretches Sb–O"}, {"frequency_cm-1": 532, "symmetry": "Bu (⊥ b)", "relative_intensity": 28, "raman_active": false, "kinetic_energy": "O 88%", "motion": "stretches Sb–O"}, {"frequency_cm-1": 544, "symmetry": "Bu (⊥ b)", "relative_intensity": 1, "raman_active": false, "kinetic_energy": "O 98%", "motion": "stretches Sb–O"}, {"frequency_cm-1": 548, "symmetry": "Ag", "relative_intensity": null, "raman_active": true, "kinetic_energy": "O 99%", "motion": "stretches Sb–O"}, {"frequency_cm-1": 577, "symmetry": "Bg", "relative_intensity": null, "raman_active": true, "kinetic_energy": "O 100%", "motion": "stretches Sb–O"}, {"frequency_cm-1": 577, "symmetry": "Au (∥ b)", "relative_intensity": 0, "raman_active": false, "kinetic_energy": "O 100%", "motion": "stretches Sb–O"}, {"frequency_cm-1": 668, "symmetry": "Ag", "relative_intensity": null, "raman_active": true, "kinetic_energy": "O 91%", "motion": "stretches Sb–O"}, {"frequency_cm-1": 673, "symmetry": "Bu (⊥ b)", "relative_intensity": 31, "raman_active": false, "kinetic_energy": "O 91%", "motion": "stretches Sb–O"}, {"frequency_cm-1": 685, "symmetry": "Bu (⊥ b)", "relative_intensity": 2, "raman_active": false, "kinetic_energy": "O 91%", "motion": "stretches Sb–O"}, {"frequency_cm-1": 748, "symmetry": "Ag", "relative_intensity": null, "raman_active": true, "kinetic_energy": "O 91%", "motion": "stretches Sb–O"}]}, "ground_state": {"method": "r²SCAN+rVV10", "program": "dft", "energy_above_hull_meV_per_atom": 6, "magnetic_order": "none"}, "notes_on_the_results": {"notes": ["The Born charges, as means over directions and each element's atoms, are 2.55 for Sr, 3.17 for Sb and −2.22 for O. A line's dipole needn't follow from the mean Born charges, since their principal values run from 2.29 to 4.60 for Sb and from −4.28 to −0.89 for O.", "The remaining notes are on the crystal's structure and ground state.", "Learned potentials relaxed some other structures of this formula and put them higher, and DFT didn't calculate them, so one may still be lower."]}, "run_times": {"this_property": ["r²SCAN+rVV10 finite-difference Γ-point phonons with their ground state (14 atoms, 36 k-points): 2.6 min on 16 vCPUs (Intel Xeon).", "r²SCAN DFPT permittivity and Born charges with their ground state (14 atoms, 36 k-points, further k-points of its own for the field's response): 19 s on 16 vCPUs (AMD EPYC).", "Together these used 46 vCPU-minutes."]}}